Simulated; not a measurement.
{"material": "I4₁md NbAs(001) on Pca2₁ CoAsS(010)", "family": "metals on semiconductors and insulators", "design": {"substrate": "CoAsS", "film": "NbAs", "fit": 1}, "method": "One abrupt interface between two stoichiometric slabs in vacuum, at 0 K, with the film strained to the substrate. The bulk runs that line the slabs up are on that build too, but HSE06's edges are from an earlier one, and keep the places that they have there against the middle of r²SCAN+rVV10's gap. Indices are on the axes of each space group's standard setting. Each crystal was relaxed beforehand in r²SCAN+rVV10 in VASP. The learned potential PET-MAD ranked its faces and endings, and with D3 chose the arrangement, and but for magnetic metals and some other magnets set the film's thinning and inner displacements and each slab's far face, which DFT holds as they are. On earlier builds of our DFT code (PAW, 480 eV, dipole correction), r²SCAN+rVV10 first relaxed up to 6 Å on each side of the interface, and the same atoms of each slab alone, for up to three pairs of endings. The reported pair is the one that then had the highest work of separation less the cost of its two cuts, which is the potential's less what the bare slabs gain in DFT. The (001) of NbAs is cut with its metal outermost. Wherever its bare slab's outer plane isn't yet wholly of As, the method starts that slab again with its outer bilayer slid and turned over, so that each Nb lies over an atom of As in the next bilayer, and each As over one of Nb. The film is then joined to the substrate again. PET-MAD, with D3, tries 48 placings of the two relaxed slabs as rigid bodies, and r²SCAN+rVV10 relaxes the best. That cell ends 0.76 J/m² above the first, so the first is reported. In the reported joined cell, NbAs's outer plane is still wholly of Nb. The other bare slab is the search's own, and may not be its lowest. Band edges are those of the unstrained bulk crystals in HSE06, plus any spin–orbit shift, lined up by the atoms' potentials in each slab's middle, and followed to the interface along any field there. The spin–orbit shifts of CoAsS are from r²SCAN in VASP.", "check_against_measurements": {"summary": "The barriers were compared with published measurements on 249 pairs, whatever face was measured and with a pair's two barriers related by its measured gap, and were 0.45 eV off for electrons and 0.53 for holes (root mean square), with the largest misses on wide gaps. Their differences between two substrates under one metal beat predicting none, though for electrons only narrowly without the gaps of over 5 eV, but those between two metals on one substrate didn't: they were 0.44 eV off against 0.38, though 70% of those measured at 0.2 eV or more had the right sign. The works were compared with those of 62 pairs, mostly from liquid drops on ceramics or glass and then raised by 28% (the median by which the solid metals' calculated surface energies exceed their liquids' measured surface tensions), and were 0.76 J/m² too high on average, most of all on nitrides, SiC and diamond, and their differences were worse than predicting none (1.04 against 0.54 J/m²). The dipole is unchecked. Where two metals' barriers were calculated to differ by 0.65 eV or more, the measured difference was typically a third of that, so a ranking of metals is the calculation's, and may not hold in real contacts. The 25 electron barriers that were calculated at 0.6 eV or less, with 1.5 eV or more for holes, were 0.5 eV too low on average. About a fifth of the library was added after this comparison: most of its magnets, ordered alloys and semimetals, every crystal of over 24 atoms, and those with Pr, Nd or a noble gas. Eleven electron barriers with those metals, seven of them Cr's, were then 0.77 eV off, or 0.43 without Cr on BN, which was 2.2 eV too low. Three more were stopped unfinished.", "properties": {"electron barrier": {"bar": "missed, with an error in a change of substrate of 0.63 eV, against a bar of 0.40 and 1.31 for predicting no change", "least_change_taken_as_resolved": "0.65 eV"}, "hole barrier": {"bar": "missed, with an error in a change of substrate of 0.80 eV, against a bar of 0.40 and 1.71 for predicting no change", "least_change_taken_as_resolved": "0.8 eV"}}, "failed": {"a barrier's change between two metals on one substrate": "an error of 0.44 eV, against a bar of 0.40 and 0.38 for predicting no change", "work of separation": "an error in a change of 1.04 J/m², against a bar of 0.45 and 0.54 for predicting no change"}}, "known_limit": "Against measurements of liquid metals on crystals with a gap, this method's works of separation did worse than predicting no change. They are those of ideal, clean faces, and can be many times the measured ones, above all on diamond, SiC and nitrides.", "warnings": ["Nothing tests how far the two crystals would react in time, or whether this interface could be grown. Other faces, endings or oxygen contents can give very different values."], "caution": "Some of these results are doubtful; see the notes after them.", "substrate": {"formula": "CoAsS", "space_group": "Pca2_1", "lattice_lengths_A": [5.544, 5.55, 5.539], "face": "(010)", "cells_in_the_ending": 1, "outer_planes_before_relaxing": "S₂, Co₂ at 0.6 Å, As₂ at 1.3 Å, As₂ at 2.8 Å", "on_the_relaxed_bare_face": "each element's outermost atom lies at a depth of 0.0 Å for S, 0.7 Å for Co and 1.2 Å for As", "hse06_gap_eV": 1.74, "r2scan_rvv10_gap_without_spin_orbit_coupling_eV": 1.12, "spin_orbit_coupling_included": true, "bare_ionisation_energy_eV": 6.08, "bare_electron_affinity_eV": 4.34}, "film": {"formula": "NbAs", "space_group": "I4_1md", "lattice_lengths_A": [3.454, 3.454, 11.718], "face": "(001)", "cells_in_the_ending": 1, "outer_planes_before_relaxing": "Nb, As at 1.0 Å, Nb at 2.9 Å", "on_the_relaxed_bare_face": "each element's outermost atom lies at a depth of 0.0 Å for As and 1.0 Å for Nb", "note": "The lattice lengths are the unstrained crystal's, and the bare levels the strained film's.", "bare_work_function_eV": 4.46}, "fit": "5 cells of NbAs(001) on 2 of CoAsS(010), with [120] along [101], in 61.4 Å² and 136 atoms; the film is strained by +1.5% and +1.4% in the plane and −1.3% along its normal", "values": {"electron_barrier_eV": 0.69, "hole_barrier_eV": 1.06, "work_of_separation_J_per_m2": 1.47, "shortest_distance_across_A": 2.42, "interface_dipole_eV": -0.56}, "standard_errors": {}, "definitions": {"electron_barrier_eV": "The substrate's conduction edge less the Fermi level.", "hole_barrier_eV": "The Fermi level less the substrate's valence edge.", "work_of_separation_J_per_m2": "The energy to part the interface into two relaxed slabs, with the film still strained.", "shortest_distance_across_A": "The shortest distance between an atom of the substrate and one of the film.", "interface_dipole_eV": "How far joining raises the film's levels against the substrate's, from where a common vacuum level puts them."}, "search": ["the learned potential PET-MAD, with D3's dispersion, relaxed 32 placings, and has a work of separation of 3.46 J/m² for this one, against its own bare slabs", "CoAsS ends, before relaxing and in one cell of its face, in S₂, Co₂ at 0.6 Å, As₂ at 1.3 Å, As₂ at 2.8 Å", "NbAs ends, before relaxing and in one cell of its face, in Nb, As at 1.0 Å, Nb at 2.9 Å"], "other_endings": [], "bonding": "shortest distance across 2.42 Å (Nb–S, the film's atom first); contacts within 1.17 times their covalent radii and 0.7 Å of both atoms' shortest: Nb–S 13.0 per nm² at 2.42–2.77 Å, Nb–Co 6.5 per nm² at 2.49–3.00 Å, Nb–As 1.6 per nm² at 3.10 Å", "structure": {"cell_A": [[5.539, 5.544, 0.0], [-5.539, 5.544, 0.0], [0.0, 0.0, 46.08]], "symbols": "S S Co Co As As As As Co Co S S S S Co Co As As As As Co Co S S S S Co Co As As As As Co Co S S S S Co Co As As As As Co Co S S S S Co Co As As As As Co Co S S S S Co Co As As As As Co Co S S S S Co Co As As As As Co Co S S S S Co Co As As As As Co Co S S As Nb As Nb As Nb As Nb As Nb As Nb As Nb As Nb As Nb As Nb As Nb As Nb As Nb As Nb As Nb As Nb As Nb As Nb As Nb As Nb", "substrate_atoms": 96, "positions_from_the_learned_potential_A": [[3.51, 4.84, 7.04], [0.74, 3.47, 7.04], [-0.03, 5.44, 7.72], [2.74, 2.87, 7.72], [-3.44, 6.22, 8.23], [-0.67, 7.64, 8.23], [-0.67, 10.41, 9.79], [2.1, 3.44, 9.79], [-2.77, 5.59, 10.49], [-0.01, 2.73, 10.49], [-4.86, 6.21, 11.08], [-2.09, 7.65, 11.09], [3.44, 4.89, 12.54], [0.67, 3.43, 12.54], [0.0, 5.52, 13.15], [2.77, 2.8, 13.15], [-3.42, 6.21, 13.86], [-0.65, 7.65, 13.86], [-0.65, 10.42, 15.31], [2.12, 3.44, 15.31], [-2.77, 5.57, 16.03], [0.0, 2.74, 16.03], [-4.87, 6.2, 16.64], [-2.1, 7.66, 16.64], [3.44, 4.89, 18.09], [0.67, 3.43, 18.09], [0.0, 5.52, 18.7], [2.77, 2.8, 18.7], [-3.42, 6.21, 19.41], [-0.65, 7.65, 19.41], [-0.65, 10.42, 20.86], [2.12, 3.44, 20.86], [-2.77, 5.57, 21.58], [0.0, 2.74, 21.58], [-4.87, 6.2, 22.19], [-2.1, 7.66, 22.19], [3.44, 4.88, 23.64], [0.68, 3.44, 23.63], [-0.0, 5.51, 24.26], [2.77, 2.82, 24.26], [-3.42, 6.2, 24.93], [-0.64, 7.66, 24.93], [4.84, 4.85, 26.47], [2.05, 3.49, 26.5], [-2.76, 5.57, 27.12], [-0.01, 2.7, 27.03], [-4.75, 6.27, 27.62], [-1.91, 7.51, 27.62], [-2.03, 4.84, 7.04], [0.74, 9.02, 7.04], [-0.03, 10.98, 7.72], [-2.8, 2.87, 7.72], [2.1, 6.22, 8.23], [-0.67, 2.1, 8.23], [-0.67, 4.87, 9.79], [-3.44, 3.44, 9.79], [2.76, 5.59, 10.49], [-0.01, 8.27, 10.49], [0.68, 6.21, 11.08], [-2.09, 2.11, 11.09], [-2.1, 4.89, 12.54], [0.67, 8.97, 12.54], [0.0, 11.06, 13.15], [-2.77, 2.8, 13.15], [2.12, 6.21, 13.86], [-0.65, 2.11, 13.86], [-0.65, 4.88, 15.31], [-3.42, 3.44, 15.31], [2.77, 5.57, 16.03], [0.0, 8.29, 16.03], [0.67, 6.2, 16.64], [-2.1, 2.12, 16.64], [-2.1, 4.89, 18.09], [0.67, 8.97, 18.09], [0.0, 11.06, 18.7], [-2.77, 2.8, 18.7], [2.12, 6.21, 19.41], [-0.65, 2.11, 19.41], [-0.65, 4.88, 20.86], [-3.42, 3.44, 20.86], [2.77, 5.57, 21.58], [0.0, 8.29, 21.58], [0.67, 6.2, 22.19], [-2.1, 2.12, 22.19], [-2.09, 4.88, 23.64], [0.68, 8.98, 23.63], [-0.0, 11.05, 24.23], [-2.77, 2.81, 24.23], [2.12, 6.2, 24.94], [-0.66, 2.1, 24.88], [-0.7, 4.78, 26.49], [-3.43, 3.49, 26.5], [2.76, 5.55, 27.12], [0.01, 8.32, 27.07], [0.78, 6.34, 27.67], [3.57, 7.51, 27.62], [0.6, 6.28, 39.04], [2.82, 5.18, 38.13], [2.26, 6.84, 36.14], [1.16, 4.62, 35.19], [2.82, 5.18, 33.24], [0.6, 6.28, 32.3], [0.06, 7.99, 30.37], [-1.1, 5.78, 29.39], [-0.51, 9.61, 39.04], [1.71, 8.5, 38.13], [-4.38, 4.62, 36.14], [0.05, 7.95, 35.19], [1.72, 8.5, 33.24], [-0.5, 9.6, 32.32], [4.52, 5.68, 30.41], [3.37, 3.56, 29.43], [-2.72, 5.18, 39.04], [-0.51, 4.07, 38.13], [-1.06, 5.73, 36.14], [-2.17, 3.51, 35.19], [-0.51, 4.07, 33.24], [-2.72, 5.18, 32.31], [-3.26, 6.88, 30.41], [-4.35, 4.66, 29.43], [1.71, 2.96, 39.04], [-1.62, 7.39, 38.13], [3.37, 3.51, 36.14], [-3.27, 6.84, 35.19], [-1.61, 7.39, 33.25], [1.71, 2.97, 32.32], [1.11, 4.56, 30.34], [0.03, 2.33, 29.53], [-1.62, 1.85, 39.04], [0.6, 0.74, 38.13], [0.05, 2.41, 36.14], [4.48, 5.73, 35.19], [0.6, 0.74, 33.25], [-1.61, 1.86, 32.31], [-2.17, 3.56, 30.35], [2.31, 6.79, 29.57]], "relaxed_positions_A": [[3.51, 4.84, 7.04], [0.74, 3.47, 7.04], [-0.03, 5.44, 7.72], [2.74, 2.87, 7.72], [-3.44, 6.22, 8.23], [-0.67, 7.64, 8.23], [-0.67, 10.41, 9.79], [2.1, 3.44, 9.79], [-2.77, 5.59, 10.49], [-0.01, 2.73, 10.49], [-4.86, 6.21, 11.08], [-2.09, 7.65, 11.09], [3.44, 4.89, 12.54], [0.67, 3.43, 12.54], [0.0, 5.52, 13.15], [2.77, 2.8, 13.15], [-3.42, 6.21, 13.86], [-0.65, 7.65, 13.86], [-0.65, 10.42, 15.31], [2.12, 3.44, 15.31], [-2.77, 5.57, 16.03], [0.0, 2.74, 16.03], [-4.87, 6.2, 16.64], [-2.1, 7.66, 16.64], [3.44, 4.89, 18.09], [0.67, 3.43, 18.09], [0.0, 5.52, 18.7], [2.77, 2.8, 18.7], [-3.42, 6.21, 19.41], [-0.65, 7.65, 19.41], [-0.65, 10.42, 20.86], [2.12, 3.44, 20.86], [-2.77, 5.57, 21.58], [0.0, 2.74, 21.58], [-4.87, 6.2, 22.19], [-2.1, 7.66, 22.19], [3.44, 4.89, 23.63], [0.68, 3.43, 23.64], [0.01, 5.52, 24.26], [2.78, 2.81, 24.26], [-3.41, 6.2, 24.93], [-0.64, 7.66, 24.94], [4.86, 4.86, 26.44], [2.08, 3.5, 26.52], [-2.75, 5.56, 27.11], [0.01, 2.71, 27.08], [-4.74, 6.24, 27.61], [-1.9, 7.5, 27.63], [-2.03, 4.84, 7.04], [0.74, 9.02, 7.04], [-0.03, 10.98, 7.72], [-2.8, 2.87, 7.72], [2.1, 6.22, 8.23], [-0.67, 2.1, 8.23], [-0.67, 4.87, 9.79], [-3.44, 3.44, 9.79], [2.76, 5.59, 10.49], [-0.01, 8.27, 10.49], [0.68, 6.21, 11.08], [-2.09, 2.11, 11.09], [-2.1, 4.89, 12.54], [0.67, 8.97, 12.54], [0.0, 11.06, 13.15], [-2.77, 2.8, 13.15], [2.12, 6.21, 13.86], [-0.65, 2.11, 13.86], [-0.65, 4.88, 15.31], [-3.42, 3.44, 15.31], [2.77, 5.57, 16.03], [0.0, 8.29, 16.03], [0.67, 6.2, 16.64], [-2.1, 2.12, 16.64], [-2.1, 4.89, 18.09], [0.67, 8.97, 18.09], [0.0, 11.06, 18.7], [-2.77, 2.8, 18.7], [2.12, 6.21, 19.41], [-0.65, 2.11, 19.41], [-0.65, 4.88, 20.86], [-3.42, 3.44, 20.86], [2.77, 5.57, 21.58], [0.0, 8.29, 21.58], [0.67, 6.2, 22.19], [-2.1, 2.12, 22.19], [-2.09, 4.88, 23.63], [0.68, 8.98, 23.63], [-0.0, 11.06, 24.23], [-2.77, 2.81, 24.23], [2.13, 6.2, 24.94], [-0.66, 2.11, 24.91], [-0.68, 4.78, 26.51], [-3.41, 3.48, 26.45], [2.78, 5.56, 27.11], [0.02, 8.33, 27.07], [0.8, 6.37, 27.7], [3.54, 7.55, 27.65], [0.6, 6.28, 39.13], [2.82, 5.18, 38.22], [2.27, 6.84, 36.23], [1.16, 4.62, 35.28], [2.82, 5.18, 33.33], [0.61, 6.27, 32.38], [0.07, 7.99, 30.44], [-1.07, 5.78, 29.42], [-0.51, 9.61, 39.13], [1.71, 8.5, 38.22], [-4.38, 4.62, 36.23], [0.05, 7.95, 35.28], [1.72, 8.49, 33.33], [-0.49, 9.6, 32.4], [4.5, 5.66, 30.46], [3.37, 3.55, 29.44], [-2.72, 5.17, 39.13], [-0.51, 4.07, 38.22], [-1.06, 5.73, 36.23], [-2.16, 3.51, 35.28], [-0.51, 4.07, 33.34], [-2.72, 5.18, 32.38], [-3.26, 6.88, 30.46], [-4.35, 4.64, 29.46], [1.71, 2.96, 39.13], [-1.61, 7.39, 38.22], [3.37, 3.51, 36.23], [-3.27, 6.84, 35.28], [-1.61, 7.39, 33.33], [1.71, 2.97, 32.4], [1.11, 4.54, 30.4], [-0.0, 2.33, 29.53], [-1.61, 1.85, 39.13], [0.6, 0.74, 38.22], [0.05, 2.4, 36.23], [4.48, 5.73, 35.28], [0.6, 0.74, 33.33], [-1.61, 1.86, 32.39], [-2.16, 3.57, 30.42], [2.31, 6.8, 29.6]], "largest_force_eV_per_A": 0.029}, "notes_on_the_results": {"warnings": ["Alone, the slab of NbAs has rearranged, moving an atom of Nb by 2.1 Å. Its bare levels are that slab's, and the work is measured against it.", "The new slab is one more start, and not a search of the face's reconstructions, and the second joined cell is one more placing. A lower joined cell would have a higher work, and could have another line-up and dipole. The comparison with measurements had each search's own bare slabs and joined cell, so it doesn't test a work that is found this way.", "The comparison with measurements had no search of the whole zone, and took every spin–orbit shift from r²SCAN, so it doesn't test how the edges of CoAsS are found here."]}, "run_times": ["structure search with the learned potential PET-MAD and D3 (136 atoms): 200 s on 16 vCPUs (AMD EPYC).", "r²SCAN+rVV10 potentials and edges of a bulk crystal in our DFT code (12 atoms): 11 s on 16 vCPUs (Intel Xeon).", "HSE06 band edges of a bulk crystal in our DFT code (12 atoms): 16 s on 16 vCPUs (AMD EPYC).", "r²SCAN+rVV10 relaxation of a slab in our DFT code, 3 runs (40 to 136 atoms): 63 to 288 s each on 16 vCPUs (AMD EPYC, Intel Xeon).", "r²SCAN+rVV10 single point of a slab in our DFT code, 3 runs (40 to 136 atoms): 12 to 281 s each on 16 vCPUs (AMD EPYC).", "r²SCAN+rVV10 single point of a slab in our DFT code, 3 runs (96 to 136 atoms): 93 to 224 s each on 16 vCPUs (AMD EPYC).", "r²SCAN+rVV10 single point of a slab in our DFT code, 2 runs (40 atoms): 36 to 58 s each on 8 vCPUs (AMD EPYC).", "potentials and band edges of a bulk crystal in our DFT code, in r²SCAN+rVV10 (12 atoms): 6 s on 16 vCPUs (AMD EPYC).", "r²SCAN+rVV10 relaxation of a slab in our DFT code (40 atoms): 70 s on 8 vCPUs (AMD EPYC).", "search of a film's placings with the learned potential PET-MAD and D3 (136 atoms): 47 s on 16 vCPUs (Intel Xeon).", "r²SCAN+rVV10 relaxation of a slab in our DFT code (136 atoms): 383 s on 16 vCPUs (AMD EPYC).", "HSE06 band edges of CoAsS, at listed points and over the zone, in our DFT code (12 atoms): 25 s on 16 vCPUs (Intel Xeon)."]}